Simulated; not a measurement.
{"formula": "Mg3Si2As4", "space_group": "C2/c", "property": "Bader charges", "method": {"name": "r²SCAN, with Bader's analysis of the density", "program": "our DFT code", "known_error": "In our tests on over 100 crystals, our DFT code's and VASP's mean charges of an element differed by 0.01 e in the median, and by about 0.3 e at most, in perchlorates, where our DFT code's match a calculation with all the electrons."}, "notes": ["Sites are numbered by element in the order of the structure's list, and are given only where an element's atoms differ by 0.05 e or more.", "A Bader charge is not an oxidation state: in a salt it's usually smaller, and in an alloy it also counts how the atoms share the space.", "Our own script averages the atoms' charges, and gives any maximum of the density on a bond between two like atoms of a non-metal or metalloid to those atoms."], "structure": {"cell": {"a": 8.523, "b": 15.453, "c": 6.659, "beta": 122.87}, "sites": [["Mg", "4e", 0, 0.0562, 0.25], ["Mg", "4e", 0, 0.3248, 0.25], ["Mg", "4e", 0, 0.5636, 0.25], ["Si", "8f", 0.1605, 0.1764, 0.8474], ["As", "8f", 0.2468, 0.3073, 0.7474], ["As", "8f", 0.2479, 0.4448, 0.2619]], "relaxed_in": "r²SCAN", "starting_structure": "a guess, made by putting other elements into another crystal's structure, and relaxing or resizing it with learned potentials"}, "values": {"mean_charges_e": {"Mg": 1.64, "Si": 1.03, "As": -1.75}, "charges_of_unlike_sites_e": {"As1": -1.57, "As2": -1.92}, "mean_basin_volumes_Å3": {"Mg": 6.8, "Si": 13.1, "As": 34.4}}, "ground_state": {"method": "r²SCAN", "program": "our DFT code", "energy_above_hull_meV_per_atom": 79, "magnetic_order": "none"}, "notes_on_the_results": {"notes": ["The remaining notes are on the crystal's structure and ground state.", "At its size, the gap in r²SCAN is typically 20 to 40% too narrow, by our tests, and can be under half the real one."]}, "run_times": {"this_property": ["Our DFT code, r²SCAN single point with Bader charges (18 atoms, 120 k-points): 15 s on 16 vCPUs (AMD EPYC)."]}}